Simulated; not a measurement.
{"series": "Local modes of S on a site of As paired with another defect, in In₀.₅Ga₀.₅As, with In and Ga in alternate (001) planes (the real alloy is mostly random)", "what_changes": "the partner, with the pair's charge", "about": "These values are gathered from the members' own records, and the series may have further members that aren't given here. A pair of members is compared in the methods that have both. The methods disagree on it if two put it in opposite orders, each by more than any stated margin, and it's otherwise too close to tell if one is within that margin. Signs are counted likewise. A percentage is null where the mean size is within the margin. Agreement between methods doesn't show that they're right.", "quantities": [{"quantity": "the harmonic wavenumber of the highest local vibrational mode of the defect's light atoms and their neighbours, in cm⁻¹", "methods_and_checks": ["Plane-wave PAW DFT in VASP, by finite displacements, in cells of 64 to 224 sites. Each method relaxes the defect itself, on one fixed lattice. A mode counts as local only outside the host's phonon bands, so a defect with none may still vibrate faster than one whose mode lies in a gap between them. Another method's value is for the mode that is highest in r²SCAN, though it may not be that method's own highest. It's r²SCAN's value times their ratio, which may be from a smaller cell or fewer k-points. A small v is a vacancy. For modes of heavier atoms, r²SCAN passed a check against 45 measured lines in semiconductors, with none in an oxide. It found no mode for one. Its harmonic values of the rest were 2.0% off on average and 9% at worst, and its changes between defects in one host were 8% off, with the right sign in 269 of the 270 that were over 3%. HSE06 was about 2% off, and PBEsol and RPBE 3 to 4% too low."], "members": [{"member": "S_As–v_As(0)", "note": "In r²SCAN it lies 3% above the host's phonon bands, but so near them that the longest longitudinal optical waves, which the cell lacks, may reach it. The light atom with the largest share is S (71%), which is nearest to Ga at 2.42 Å and Ga at 2.42 Å.", "r²SCAN": 276.0, "HSE06": 279.0, "PBEsol": 267.0, "RPBE": 273.0}, {"member": "S_As–v_Ga(-2)", "note": "In r²SCAN it lies 8% above the host's phonon bands. The light atom with the largest share is S (78%), which is nearest to Ga at 2.37 Å and In at 2.56 Å.", "r²SCAN": 288.0, "HSE06": 288.0, "PBEsol": 280.0, "RPBE": 281.0}, {"member": "S_As–v_In(-2)", "note": "In r²SCAN it lies 3% above the host's phonon bands, but so near them that the longest longitudinal optical waves, which the cell lacks, may reach it. The light atom with the largest share is S (72%), which is nearest to Ga at 2.41 Å and Ga at 2.41 Å.", "r²SCAN": 276.0, "HSE06": 281.0, "PBEsol": 270.0, "RPBE": 275.0}, {"member": "S_As–Zn_Ga(0)", "note": "In r²SCAN no such mode was found."}], "agreement": {"margin": 10.0, "all methods": {"on_each_member's_sign": {"agree": 3, "disagree": 0}, "on_each_pair's_order": {"agree": 0, "disagree": 0, "too_close_to_tell": 3}}, "HSE06 against r²SCAN": {"on_each_member's_sign": {"agree": 3, "disagree": 0}, "on_each_pair's_order": {"agree": 0, "disagree": 0, "too_close_to_tell": 3}, "mean_difference": 2.67, "mean_absolute_difference_as_percent_of_the_mean_size": 1.0, "mean_absolute_difference_in_changes_between_members_as_percent_of_their_mean_size": null}, "PBEsol against r²SCAN": {"on_each_member's_sign": {"agree": 3, "disagree": 0}, "on_each_pair's_order": {"agree": 1, "disagree": 0, "too_close_to_tell": 2}, "mean_difference": -7.67, "mean_absolute_difference_as_percent_of_the_mean_size": 2.7, "mean_absolute_difference_in_changes_between_members_as_percent_of_their_mean_size": null}, "RPBE against r²SCAN": {"on_each_member's_sign": {"agree": 3, "disagree": 0}, "on_each_pair's_order": {"agree": 0, "disagree": 0, "too_close_to_tell": 3}, "mean_difference": -3.67, "mean_absolute_difference_as_percent_of_the_mean_size": 1.3, "mean_absolute_difference_in_changes_between_members_as_percent_of_their_mean_size": null}}}]}